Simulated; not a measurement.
{"series": "Vacancies, alone or with a guest, diffusing along the Σ3 (112)[1-10] symmetric tilt boundary of Si (diamond)", "what_changes": "the moving element or its charge", "about": "These values are gathered from the members' own records, and the series may have further members that aren't given here. A pair of members is compared in the methods that have both. The methods disagree on it if two put it in opposite orders, each by more than any stated margin, and it's otherwise too close to tell if one is within that margin. Signs are counted likewise. A percentage is null where the mean size is within the margin. Agreement between methods doesn't show that they're right.", "quantities": [{"quantity": "migration barrier in the easiest direction, in eV", "methods_and_checks": ["r²SCAN forms and saddles in the DFT code, from a learned potential's search, with the other methods as single points on those structures, scaled to their own lattices. They're at 0 K, with one defect in a small periodic cell. Each migration barrier counts from the lowest state in its own cell, so a boundary that binds the mover can have a higher one than the crystal and still carry more. A migration barrier leaves out the cost of forming the defect. A charged cell has no correction for its images. DD-PBE0 is a dielectric-dependent hybrid, whose share of exact exchange, 0.085, is one over r²SCAN's electronic permittivity of the host. Too few measurements could be compared to pass or fail our migration barriers in semiconductors. The mean error of r²SCAN was 1.39 eV for 5 activation energies of guests in polycrystalline Si, two of them of one guest (51% of their size, with 4 of ours too low). A dopant's measured one includes the cost of forming the defect that carries it, which a migration barrier doesn't. Counted instead from the dopant on its site, as we did only afterwards, As's two values are 30 and 33% too low."], "members": [{"member": "As in place of Si, with one Si vacancy, at charge 0", "r²SCAN": 1.93, "HSE06": 2.07, "DD-PBE0": 1.9}, {"member": "Sb in place of Si, with one Si vacancy, at charge 0", "r²SCAN": 1.85, "HSE06": 1.92, "DD-PBE0": 1.75, "PBEsol": 1.53}]}, {"quantity": "segregation energy of the lowest state, in eV (negative where it's bound)", "methods_and_checks": ["r²SCAN forms and saddles in the DFT code, from a learned potential's search, with the other methods as single points on those structures, scaled to their own lattices. They're at 0 K, with one defect in a small periodic cell. Each migration barrier counts from the lowest state in its own cell, so a boundary that binds the mover can have a higher one than the crystal and still carry more. A migration barrier leaves out the cost of forming the defect. A charged cell has no correction for its images. DD-PBE0 is a dielectric-dependent hybrid, whose share of exact exchange, 0.085, is one over r²SCAN's electronic permittivity of the host. Too few measurements could be compared to pass or fail our migration barriers in semiconductors. The mean error of r²SCAN was 1.39 eV for 5 activation energies of guests in polycrystalline Si, two of them of one guest (51% of their size, with 4 of ours too low). A dopant's measured one includes the cost of forming the defect that carries it, which a migration barrier doesn't. Counted instead from the dopant on its site, as we did only afterwards, As's two values are 30 and 33% too low."], "members": [{"member": "As in place of Si, with one Si vacancy, at charge 0", "r²SCAN": -0.78, "HSE06": -0.84, "DD-PBE0": -0.76, "PBEsol": -0.66}, {"member": "Sb in place of Si, with one Si vacancy, at charge 0", "r²SCAN": -0.72, "HSE06": -0.78, "DD-PBE0": -0.69, "PBEsol": -0.6}], "agreement": {"margin": 0.05, "all methods": {"on_each_member's_sign": {"agree": 2, "disagree": 0}, "on_each_pair's_order": {"agree": 1, "disagree": 0}}, "HSE06 against r²SCAN": {"on_each_member's_sign": {"agree": 2, "disagree": 0}, "on_each_pair's_order": {"agree": 1, "disagree": 0}, "mean_difference": -0.06, "mean_absolute_difference_as_percent_of_the_mean_size": 8.0, "mean_absolute_difference_in_changes_between_members_as_percent_of_their_mean_size": 0.0}, "DD-PBE0 against r²SCAN": {"on_each_member's_sign": {"agree": 2, "disagree": 0}, "on_each_pair's_order": {"agree": 1, "disagree": 0}, "mean_difference": 0.025, "mean_absolute_difference_as_percent_of_the_mean_size": 3.3, "mean_absolute_difference_in_changes_between_members_as_percent_of_their_mean_size": 16.7}, "PBEsol against r²SCAN": {"on_each_member's_sign": {"agree": 2, "disagree": 0}, "on_each_pair's_order": {"agree": 1, "disagree": 0}, "mean_difference": 0.12, "mean_absolute_difference_as_percent_of_the_mean_size": 16.0, "mean_absolute_difference_in_changes_between_members_as_percent_of_their_mean_size": 0.0}}}, {"quantity": "migration barrier in the easiest direction less the perfect crystal's, in eV", "methods_and_checks": ["r²SCAN forms and saddles in the DFT code, from a learned potential's search, with the other methods as single points on those structures, scaled to their own lattices. They're at 0 K, with one defect in a small periodic cell. Each migration barrier counts from the lowest state in its own cell, so a boundary that binds the mover can have a higher one than the crystal and still carry more. A migration barrier leaves out the cost of forming the defect. A charged cell has no correction for its images. DD-PBE0 is a dielectric-dependent hybrid, whose share of exact exchange, 0.085, is one over r²SCAN's electronic permittivity of the host. Too few measurements could be compared to pass or fail our migration barriers in semiconductors. The mean error of r²SCAN was 1.39 eV for 5 activation energies of guests in polycrystalline Si, two of them of one guest (51% of their size, with 4 of ours too low). A dopant's measured one includes the cost of forming the defect that carries it, which a migration barrier doesn't. Counted instead from the dopant on its site, as we did only afterwards, As's two values are 30 and 33% too low."], "members": [{"member": "As in place of Si, with one Si vacancy, at charge 0", "r²SCAN": 0.79, "HSE06": 0.9, "DD-PBE0": 0.79}, {"member": "Sb in place of Si, with one Si vacancy, at charge 0", "r²SCAN": 0.62, "HSE06": 0.67, "DD-PBE0": 0.6, "PBEsol": 0.64}]}, {"quantity": "activation energy of that mover's dilute flux in the easiest direction less the perfect crystal's, in eV (with the segregation energy counted)", "methods_and_checks": ["r²SCAN forms and saddles in the DFT code, from a learned potential's search, with the other methods as single points on those structures, scaled to their own lattices. They're at 0 K, with one defect in a small periodic cell. Each migration barrier counts from the lowest state in its own cell, so a boundary that binds the mover can have a higher one than the crystal and still carry more. A migration barrier leaves out the cost of forming the defect. A charged cell has no correction for its images. DD-PBE0 is a dielectric-dependent hybrid, whose share of exact exchange, 0.085, is one over r²SCAN's electronic permittivity of the host. Too few measurements could be compared to pass or fail our migration barriers in semiconductors. The mean error of r²SCAN was 1.39 eV for 5 activation energies of guests in polycrystalline Si, two of them of one guest (51% of their size, with 4 of ours too low). A dopant's measured one includes the cost of forming the defect that carries it, which a migration barrier doesn't. Counted instead from the dopant on its site, as we did only afterwards, As's two values are 30 and 33% too low."], "members": [{"member": "As in place of Si, with one Si vacancy, at charge 0", "r²SCAN": 0.02, "HSE06": 0.06, "DD-PBE0": 0.04}, {"member": "Sb in place of Si, with one Si vacancy, at charge 0", "r²SCAN": -0.1, "HSE06": -0.11, "DD-PBE0": -0.09, "PBEsol": 0.04}]}]}